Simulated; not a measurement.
{"property": "local vibrational modes of a defect", "host": "wurtzite AlN", "formula": "AlN", "defect": "an interstitial N", "symbol": "N_i", "charge": "-1", "space_group_of_the_host": "P6_3mc", "series": ["Local modes of an interstitial atom in wurtzite AlN", "Local modes of N_i in wurtzite AlN, by charge", "Local modes of N_i(-1) across hosts"], "method": "Every value is calculated by DFT, and not measured, in the plane-wave PAW program VASP 6.6.1, and is in the meta-GGA r²SCAN unless it's under another method's name. The cell has 72 sites, on the lattice of r²SCAN in our DFT code, with one mean-value k-point, a cutoff of 500 eV and the PAW files Al and N_GW_new. Its charge has a uniform background, and its forces no correction for that. Each run began with a rough one in PBEsol, from neutral atoms, whose mismatch in charge can set off a BRMIX warning there. The form and spin that it starts from were the lowest at this charge in HSE06, in a search of many sites, shapes and spins in our DFT code, on an earlier build, in which this charge is stable for some Fermi levels. That leaves out states whose carrier spreads into the host's bands. Such a search misses a lower form in about 4% of cases. r²SCAN relaxed that start, and moved the light atom (N#1) by ±0.02 Å along three axes. The other force constants began as the perfect supercell's in r²SCAN, with guessed springs for new bonds. Those that a local mode needs were then calculated, by further moves along it, until at least 95% of it lay along calculated moves. That analysis is by our own code. To compare methods, the screened hybrid HSE06 and the GGAs PBEsol and RPBE were each set to relax the defect in that cell, and to move it there along the highest of those modes, up to three (only the highest of a degenerate set), allowing for a small change in their shape. All keep that one lattice. Each method's own would change its values. There is no dispersion term, spin–orbit coupling, temperature or zero-point expansion of the lattice.", "lab_check": "For modes of heavier atoms, r²SCAN passed a check against 45 measured lines in semiconductors, with none in an oxide. It found no mode for one. Its harmonic values of the rest were 2.0% off on average and 9% at worst, and its changes between defects in one host were 8% off, with the right sign in 269 of the 270 that were over 3%. HSE06 was about 2% off, and PBEsol and RPBE 3 to 4% too low. Over both H and heavier atoms, 45 isotope shifts were 4.6% off. Most of the measured lines were read in abstracts, reviews and tables, and no mode in a gap of the host's bands was among them.", "known_error": "In 95 defects in oxides, nitrides and other crystals with wide gaps, a cell of about twice this size changed local modes by 0.5% on average and 2.6% at most, but for one that relaxed otherwise. A 2×2×2 k-mesh changed those of about 120 defects by 0.2% on average and 3% at most. Harder PAW files at 950 eV changed 115 defects' modes by 0.5% on average and 7% at most. Moving every atom changed three defects' by at most 0.2%. A mode near a band's edge can count as local in one cell and not in another, and one can be missed if it's weakly localised, above all in a gap, or if it lies mostly on a displaced neighbour. Under 1,000 cm⁻¹ HSE06's values, which come from its forces, are now and then rough. ", "definitions": "A local mode here lies outside the perfect crystal's phonon bands (over 1% above their top, or in a gap and 2.5% clear of them), and has at least 30% of its kinetic energy on the light atoms and their neighbours. The defect's other atoms may have modes of their own, which are given apart, and only where they were calculated and lie over 2% above the bands. The point group is that of the atoms within about 3 Å of the defect, to 0.05 Å. Modes that it makes degenerate are given as one, at their mean, since the cell's shape and its k-points can split them, and can lower the point group too. Wavenumbers are harmonic unless they're called anharmonic, and are for each element's commonest isotope. Whether a mode shows in infrared absorption or Raman scattering isn't calculated. A light atom's force constants and own wavenumbers are with every other atom held, along its three principal axes, and aren't lines of a spectrum. Its quartiles are those of the wavenumbers among which its kinetic energy along that axis is shared once all atoms move. Inside the host's bands these are rough, since they rest mostly on the perfect crystal's force constants, and are no sharp lines. A small v is a vacancy.", "structure_in_r²SCAN": {"shape": "One N lies 0.89 Å from a 4-fold site of N, with 1 N at 1.51 Å and 4 Al at 1.75 to 2.02 Å. Of the host's other atoms, these have drawn apart: Al–N from 1.89 to 2.88 Å.", "point_group": "Cs", "atoms_Å": {"N#1": "0.000 0.000 0.000", "N#2": "0.785 -0.446 -1.206", "Al#3": "-1.515 0.877 -0.081", "Al#4": "0.330 -1.958 -0.216", "Al#5": "1.869 0.700 -0.218", "Al#6": "0.266 -0.148 2.000"}, "largest_force_left_eV/Å": 0.005}, "electrons_in_r²SCAN": {"net_spin_μB": 0, "least_gap_within_one_spin_at_the_k_point_eV": 4.27, "energies_of_other_net_spins_above_it_unrelaxed_eV": {"2 μB": 4.58}}, "top_of_the_host's_phonon_bands_in_r²SCAN": "898 cm⁻¹, from the force constants of a perfect cell of 160 sites. Those lack the long-range field of the longest longitudinal optical waves, which may lie higher, or in a gap. Without that field a gap among the optical bands can also close, and a mode in it then isn't listed.", "local_modes": [{"r²SCAN_wavenumber_cm⁻¹": 1121, "degeneracy": 1, "lies": "25% above the host's phonon bands", "motion": "N#1 moves to and fro between N#2 and Al#3, lengthening one distance as it shortens the other: an asymmetric stretch.", "shares_of_its_kinetic_energy": {"N#1": 0.54, "N#2": 0.36, "Al#3": 0.06}, "moves_for_a_longest_of_1": {"N#1": "-0.77 0.45 0.45", "N#2": "0.20 -0.11 -0.78", "Al#3": "0.20 -0.12 0.04", "Al#4": "0.00 -0.05 0.03", "Al#5": "0.05 0.03 0.03"}, "changes_of_bonds_with_those_moves": {"N#1–N#2": 1.66, "N#1–Al#3": -1.1, "N#1–Al#4": 0.66, "N#1–Al#5": 0.66, "N#1–Al#6": -0.34}, "direction_of_N#1's_move": "63° from the c axis", "isotopes_in_r²SCAN": [{"change": "¹⁵N in place of ¹⁴N at N#1", "wavenumber_cm⁻¹": 1101, "shift_cm⁻¹": -20.1}, {"change": "¹⁵N in place of ¹⁴N at N#2", "wavenumber_cm⁻¹": 1108, "shift_cm⁻¹": -13.2}], "by_method_cm⁻¹": {"r²SCAN": 1121, "HSE06": 1162, "PBEsol": 1106, "RPBE": 1099}, "methods'_range_as_%_of_their_mean": 5.6}], "light_atoms_in_r²SCAN": [{"atom": "N#1", "neighbours_Å": {"N#2": 1.506, "Al#3": 1.752, "Al#4": 1.998, "Al#5": 2.007, "Al#6": 2.023}, "principal_axes": [{"axis": "-0.81 0.47 0.34", "force_constant_eV/Å²": 43.4, "own_wavenumber_cm⁻¹": 918, "quartiles_cm⁻¹": [570, 1120, 1120]}, {"axis": "0.29 -0.18 0.94", "force_constant_eV/Å²": 21.7, "own_wavenumber_cm⁻¹": 649, "quartiles_cm⁻¹": [450, 640, 810]}, {"axis": "0.50 0.86 0.01", "force_constant_eV/Å²": 6.95, "own_wavenumber_cm⁻¹": 367, "quartiles_cm⁻¹": [240, 300, 350]}]}], "bonds_by_method_Å": {"N#1–N#2": {"r²SCAN": 1.506, "HSE06": 1.486, "PBEsol": 1.498, "RPBE": 1.512}}, "host_crystal": {"primitive_cell_Å": ["3.1071 0.0000 0.0000", "-1.5536 2.6908 0.0000", "0.0000 0.0000 4.9789"], "supercell_matrices": {"72 sites": [[-3, -1, -1], [3, 1, -1], [0, -3, 1]]}}, "run_times": ["r²SCAN relaxation, force constants and local modes, in VASP, in the small cell (73 atoms): 2,321 s on 16 vCPUs (AMD EPYC).", "HSE06 relaxation and displacements, in VASP, in the small cell (73 atoms): 567 s on 16 vCPUs (Intel Xeon).", "PBEsol relaxation and displacements, in VASP, in the small cell (73 atoms): 152 s on 16 vCPUs (AMD EPYC).", "RPBE relaxation and displacements, in VASP, in the small cell (73 atoms): 149 s on 16 vCPUs (AMD EPYC).", "r²SCAN single point at another spin, in VASP, in the small cell (73 atoms): 87 s on 16 vCPUs (AMD EPYC)."]}